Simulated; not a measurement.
{"title": "Diffusion of V through ZrSi₂, as an interstitial", "series": ["Guests in ZrSi₂, between the sites", "V in silicides, between the sites"], "method": "Plane-wave PAW DFT in our DFT code, in a neutral periodic cell of the ideal crystal, of fixed size, at 0 K, with no zero-point energy or spin–orbit coupling. The learned potential PET-MAD-S 1.6 proposed starting structures, and gives none of the values. r²SCAN relaxed them with quicker settings: a 2×2×2 k-mesh, a smearing of 0.2 eV, coarser grids, larger cores for a host's late metals, and plane waves that fade out around 390 eV. r²SCAN's energies are single points at those structures, on a 5×5×5 mesh (interpolated from a coarser one) with that cutoff at 390 eV and a search for lower electronic and magnetic states, and are extrapolated from a smearing of 0.1 eV to none. PBEsol, RPBE and optB86b-vdW gave single points on the coarse mesh, with spin only where r²SCAN has moments and with those structures stretched to each one's own lattice, and take r²SCAN's correction for the mesh.", "search": "The potential found 18 forms and tried 123 paths between them. r²SCAN then made 23 relaxations, screened the saddles that could matter by single points, and made 13 climbing-image elastic bands, from bent starts. No saddle's vibrations were calculated. The search lets the guest push out a host atom that stays near, but adds no other defect to the ideal crystal. This is diffusion through the perfect lattice, while in a real film grain boundaries are often much faster.", "definitions": "The migration barrier is the highest saddle of the lowest path found on which the guest can travel without end, over the defect's lowest form. The highest saddle over the guest's own element is the solution energy plus the barrier. The guest comes from body-centred cubic V. A relaxation volume is by how much the defect would swell the crystal at a fixed shape (which the bulk modulus also assumes), and directions are on the conventional cell's three axes.", "known_errors": "Interstitials' barriers in compounds haven't been checked against measurements. In tests, a final mesh 1.6 times as dense moved 9 barriers by 0.01 eV on average (0.4% of their size, and 0.03 eV at most), and 21 vacancies' formation energies by 0.03 eV on average (1.4% of their size, and 0.13 eV at most). Cells of twice the size moved 14 barriers by 0.09 eV on average (3.0% of their size, and 0.39 eV at most), and 12 vacancies' formation energies by 0.07 eV on average (2.3% of their size, and 0.29 eV at most). VASP in our DFT code's place moved 7 barriers by 0.01 eV on average (0.3% of their size, and 0.02 eV at most), and 4 vacancies' formation energies by 0.01 eV on average (0.3% of their size, and 0.02 eV at most). The search can miss a lower path or form. Of 53 routes that a test searched again, twice as hard and with other potentials, 4 ended with a saddle or a resting form over 0.1 eV lower, and 2 with one that much higher, by up to 23% of the barrier. ", "host": {"name": "ZrSi₂", "structure": "ZrSi₂ type (C49)", "space_group": "Cmcm (63)", "r²SCAN lattice constants, Å": [3.688, 14.868, 3.666], "r²SCAN bulk modulus, GPa": 133, "supercell": "120 sites, at least 13.93 Å from their images", "formation energy, eV per atom": {"r²SCAN": -0.66, "PBEsol": -0.76, "RPBE": -0.63, "optB86b-vdW": -0.67}, "r²SCAN mean Bader charges, e": {"Zr": 1.44, "Si": -0.72}, "r²SCAN chemical potentials, in eV from the pure elements'": {"Zr-rich (where Si vacancies cost nothing)": {"Zr": -0.4, "Si": -0.79}, "Si-rich": {"Zr": -1.99, "Si": 0.0}}}, "values": {"migration barrier, eV": {"r²SCAN": 3.05, "PBEsol": 2.96, "RPBE": 2.92, "optB86b-vdW": 3.04}, "solution energy, eV": {"r²SCAN": 0.76, "PBEsol": 0.99, "RPBE": 0.86, "optB86b-vdW": 0.93}, "highest saddle over the guest's own element, eV": {"r²SCAN": 3.82, "PBEsol": 3.95, "RPBE": 3.78, "optB86b-vdW": 3.97}, "directions": "That barrier is for travel within the (0 1 0) plane or any equivalent.", "migration barrier in all three dimensions (an upper bound), eV": {"r²SCAN": 5.74, "PBEsol": 5.68, "RPBE": 5.38, "optB86b-vdW": 5.49}, "agreement": "r²SCAN, PBEsol, RPBE and optB86b-vdW put the migration barrier from 2.92 to 3.05 eV, a spread of 4% of r²SCAN's value."}, "rates": {"about": "Each is log₁₀ of a rate in s⁻¹, as ν exp(−E/kT) with that functional's energy. ν is 7 THz, the frequency in a sine-shaped well of the limiting hop's r²SCAN height, length and mass. That leaves out the entropy and the number of equivalent hops, which can add two or more decades, and an error of 0.1 eV is 0.75 decades at 400 °C.", "one interstitial's passages over the highest saddle": {"100 °C": {"r²SCAN": -28.4, "PBEsol": -27.2, "RPBE": -26.5, "optB86b-vdW": -28.2}, "400 °C": {"r²SCAN": -10.0, "PBEsol": -9.3, "RPBE": -9.0, "optB86b-vdW": -9.9}, "800 °C": {"r²SCAN": -1.5, "PBEsol": -1.1, "RPBE": -0.8, "optB86b-vdW": -1.4}}}, "the lowest form, in r²SCAN": {"form": "The guest lies off the sites, 1.99 Å from the nearest.", "guest's nearest atoms' distances, Å": {"Si": [2.28, 2.28, 2.29, 2.29, 2.33], "Zr": [2.84, 2.95, 2.95, 2.95, 2.95]}, "guest's Bader charge, e": 0.42, "guest's Bader volume, Å³": 10.5, "guest's moment, μB": 0.0, "relaxation volume, Å³": 18.3, "atoms around the guest (x y z from it, Å)": "Si 0.00 0.84 -2.12; Si 0.00 0.84 2.12; Si 2.13 0.84 0.00; Si -2.13 0.84 0.00; Si 0.00 -2.33 0.00; Zr 0.00 2.84 0.00; Zr 1.85 -1.35 -1.86; Zr -1.85 -1.35 -1.86; Zr -1.85 -1.35 1.86; Zr 1.85 -1.35 1.86"}, "the highest saddle, in r²SCAN": {"on a hop in which": "an atom of Si moves 2.04 Å and the guest moves 1.88 Å", "guest's nearest atoms' distances, Å": {"Si": [2.37, 2.37, 2.49, 2.62, 2.97, 3.03], "Zr": [2.69, 2.71, 2.96]}, "guest's Bader charge, e": 0.58, "guest's Bader volume, Å³": 12.2, "guest's moment, μB": 1.32, "relaxation volume, Å³": 17.1, "guest's moment in the other methods, μB": {"PBEsol": 0.0, "RPBE": 0.29, "optB86b-vdW": 0.0}, "atoms around the guest (x y z from it, Å)": "Si 0.70 1.38 1.79; Si -1.20 0.59 -1.96; Si -1.46 0.54 1.94; Si -1.04 -2.40 0.05; Zr 0.72 -1.72 -1.94; Zr 0.73 -1.61 2.05; Zr -1.17 2.72 0.08; Si 2.39 0.47 -1.70; Si -2.99 0.52 0.01; Si 2.46 -2.32 0.05; Si 2.80 0.42 1.88"}, "path": {"about": "Energies here are r²SCAN's with the quicker settings, over form A, which is the lowest with the final ones. These hops can be repeated without end, and each round advances the guest by 3.69 Å along [1 0 0] on average.", "forms": {"A": {"energy, eV": 0.0, "form": "The guest lies off the sites, 1.99 Å from the nearest."}, "B": {"energy, eV": 2.65, "form": "The guest is on a site of Si, 0.39 Å from its centre. An atom of Si (2.3 Å from the guest) lies off the sites, 2.28 Å from an atom of Si."}}, "hops": [{"from": "A", "to": "B", "in which": "an atom of Si moves 2.04 Å and the guest moves 1.88 Å", "top, eV": 3.04}, {"from": "B", "to": "A", "in which": "an atom of Si moves 2.04 Å and the guest moves 1.88 Å", "top, eV": 3.04}]}, "run_times": ["r²SCAN relaxation of the perfect supercell, in our DFT code (120 atoms): 83 s on 16 vCPUs (AMD EPYC).", "r²SCAN single points at the full cutoff, on the fine mesh with a search for lower electronic states, and on the coarse mesh, in our DFT code, 5 runs (120 to 121 atoms): 24 to 34 s each on one H100.", "single points in PBEsol, RPBE, optB86b-vdW, in our DFT code, 2 runs (120 to 121 atoms): 9 to 71 s each on one H100.", "relaxations of a reference crystal or molecule in each functional, in our DFT code, 8 runs (1 to 8 atoms): 5 to 55 s each on 8 vCPUs (AMD EPYC).", "a search for forms and paths with the learned potential PET-MAD-S 1.6, which only proposes structures (121 atoms): 3,274 s on 8 vCPUs (AMD EPYC).", "a stretch of the search for the lowest path, which is many r²SCAN relaxations and elastic bands, in our DFT code (121 atoms): 1,162 s on one H100."]}